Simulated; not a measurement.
{"material": "Pm-3m YPt₃(100) on I4/mmm CaO₂(001)", "family": "metals on semiconductors and insulators", "design": {"substrate": "CaO2", "film": "YPt3", "fit": 1}, "method": "One abrupt interface between two stoichiometric slabs in vacuum, at 0 K, with the film strained to the substrate. Indices are on the axes of each space group's standard setting. Each crystal was relaxed beforehand in r²SCAN+rVV10 in VASP. The learned potential PET-MAD ranked its faces and endings, and with D3 chose the arrangement, and but for magnetic metals and some other magnets set the film's thinning and inner displacements and each slab's far face, which DFT holds as they are. r²SCAN+rVV10 in our DFT code (PAW, 480 eV, dipole correction) relaxed up to 6 Å on each side of the interface, and the same atoms of each slab alone, for up to three pairs of endings. The values are those of the pair with the highest work of separation less the cost of its two cuts, which is the potential's less what the bare slabs gain in DFT. Band edges are those of the unstrained bulk crystals in HSE06, plus any spin–orbit shift from r²SCAN in VASP, lined up by the atoms' potentials in each slab's middle, and followed to the interface along any field there.", "check_against_measurements": {"summary": "The barriers were compared with published measurements on 249 pairs, whatever face was measured and with a pair's two barriers related by its measured gap, and were 0.45 eV off for electrons and 0.53 for holes (root mean square), with the largest misses on wide gaps. Their differences between two substrates under one metal beat predicting none, though for electrons only narrowly without the gaps of over 5 eV, but those between two metals on one substrate didn't: they were 0.44 eV off against 0.38, though 70% of those measured at 0.2 eV or more had the right sign. The works were compared with those of 62 pairs, mostly from liquid drops on ceramics or glass and then raised by 28% (the median by which the solid metals' calculated surface energies exceed their liquids' measured surface tensions), and were 0.76 J/m² too high on average, most of all on nitrides, SiC and diamond, and their differences were worse than predicting none (1.04 against 0.54 J/m²). The dipole is unchecked. Where two metals' barriers were calculated to differ by 0.65 eV or more, the measured difference was typically a third of that, so a ranking of metals is the calculation's, and may not hold in real contacts. The 25 electron barriers that were calculated at 0.6 eV or less, with 1.5 eV or more for holes, were 0.5 eV too low on average. About a fifth of the library was added after this comparison: most of its magnets, ordered alloys and semimetals, every crystal of over 24 atoms, and those with Pr, Nd or a noble gas. Eleven electron barriers with those metals, seven of them Cr's, were then 0.77 eV off, or 0.43 without Cr on BN, which was 2.2 eV too low. Three more were stopped unfinished.", "properties": {"electron barrier": {"bar": "missed, with an error in a change of substrate of 0.63 eV, against a bar of 0.40 and 1.31 for predicting no change", "least_change_taken_as_resolved": "0.65 eV"}, "hole barrier": {"bar": "missed, with an error in a change of substrate of 0.80 eV, against a bar of 0.40 and 1.71 for predicting no change", "least_change_taken_as_resolved": "0.8 eV"}}, "failed": {"a barrier's change between two metals on one substrate": "an error of 0.44 eV, against a bar of 0.40 and 0.38 for predicting no change", "work of separation": "an error in a change of 1.04 J/m², against a bar of 0.45 and 0.54 for predicting no change"}}, "known_limit": "Against measurements of liquid metals on crystals with a gap, this method's works of separation did worse than predicting no change. They are those of ideal, clean faces, and can be many times the measured ones, above all on diamond, SiC and nitrides. Our DFT code often warns that a k-mesh, which is shifted off Γ, lacks the crystal's symmetry. For 107 bulk crystals with that warning, the HSE06 gaps were within 0.1 eV of VASP's. Its effect on the slabs is untested.", "warnings": ["Nothing tests how far the two crystals would react in time, or whether this interface could be grown. Other faces, endings or oxygen contents can give very different values."], "caution": "Some of these results are doubtful; see the notes after them.", "substrate": {"formula": "CaO2", "space_group": "I4/mmm", "lattice_lengths_A": [3.273, 3.273, 6.634], "face": "(001)", "cells_in_the_ending": 1, "outer_planes_before_relaxing": "O, Ca at 0.8 Å, O at 1.5 Å", "on_the_relaxed_bare_face": "each element's outermost atom lies at a depth of 0.0 Å for O and 0.8 Å for Ca", "hse06_gap_eV": 5.11, "r2scan_rvv10_gap_without_spin_orbit_coupling_eV": 3.51, "spin_orbit_coupling_included": false, "bare_ionisation_energy_eV": 6.45, "bare_electron_affinity_eV": 1.34}, "film": {"formula": "YPt3", "space_group": "Pm-3m", "lattice_lengths_A": [4.088, 4.088, 4.088], "face": "(100)", "cells_in_the_ending": 1, "outer_planes_before_relaxing": "YPt, Pt₂ at 2.0 Å", "on_the_relaxed_bare_face": "each element's outermost atom lies at a depth of 0.0 Å for Y and 0.3 Å for Pt", "note": "The lattice lengths are the unstrained crystal's, and the bare levels the strained film's.", "bare_work_function_eV": 3.95}, "fit": "5 cells of YPt₃(100) on 8 of CaO₂(001), with [02-1] along [110], in 85.7 Å² and 204 atoms; the film is strained by +1.3% and +1.3% in the plane and −1.2% along its normal", "values": {"electron_barrier_eV": 2.45, "hole_barrier_eV": 2.66, "work_of_separation_J_per_m2": 5.01, "shortest_distance_across_A": 2.0, "interface_dipole_eV": 0.16}, "standard_errors": {}, "definitions": {"electron_barrier_eV": "The substrate's conduction edge less the Fermi level.", "hole_barrier_eV": "The Fermi level less the substrate's valence edge.", "work_of_separation_J_per_m2": "The energy to part the interface into two relaxed slabs, with the film still strained.", "shortest_distance_across_A": "The shortest distance between an atom of the substrate and one of the film.", "interface_dipole_eV": "How far joining raises the film's levels against the substrate's, from where a common vacuum level puts them."}, "search": ["the learned potential PET-MAD, with D3's dispersion, relaxed 32 placings of 2 pairs of endings, and has a work of separation of 4.64 J/m² for this one", "CaO₂ ends, before relaxing and in one cell of its face, in O, Ca at 0.8 Å, O at 1.5 Å", "YPt₃ ends, before relaxing and in one cell of its face, in YPt, Pt₂ at 2.0 Å"], "other_endings": [], "bonding": "shortest distance across 2.00 Å (Pt–O, the film's atom first); contacts within 1.17 times their covalent radii and 0.7 Å of both atoms' shortest: Pt–O 8.2 per nm² at 2.00–2.17 Å, Y–O 22.2 per nm² at 2.13–2.67 Å", "structure": {"cell_A": [[6.546, 6.546, 0.0], [-6.546, 6.546, 0.0], [0.0, 0.0, 44.8]], "symbols": "O Ca O O Ca O O Ca O O Ca O O Ca O O Ca O O Ca O O Ca O O Ca O O Ca O O Ca O O Ca O O Ca O O Ca O O Ca O O Ca O O Ca O O Ca O O Ca O O Ca O O Ca O O Ca O O Ca O O Ca O O Ca O O Ca O O Ca O O Ca O O Ca O O Ca O O Ca O O Ca O O Ca O O Ca O O Ca O O Ca O O Ca O O Ca O O Ca O O Ca O O Ca O O Ca O O Ca O O Ca O O Ca O O Ca O O Ca O O Ca O Pt Pt Y Pt Pt Pt Y Pt Pt Pt Y Pt Pt Pt Y Pt Pt Pt Y Pt Pt Pt Y Pt Pt Pt Y Pt Pt Pt Y Pt Pt Pt Y Pt Pt Pt Y Pt Pt Pt Y Pt Pt Pt Y Pt Pt Pt Y Pt Pt Pt Y Pt Pt Pt Y Pt", "substrate_atoms": 144, "positions_from_the_learned_potential_A": [[3.27, 9.81, 7.07], [-1.64, 4.9, 7.89], [3.27, 9.81, 8.58], [-1.65, 4.91, 10.43], [3.26, 9.82, 11.19], [-1.64, 4.91, 11.93], [-3.27, 3.27, 13.74], [-1.64, 4.91, 14.49], [-3.27, 3.27, 15.25], [-1.64, 4.91, 17.06], [-3.27, 3.27, 17.81], [-1.64, 4.91, 18.56], [-3.27, 3.27, 20.38], [-1.64, 4.9, 20.87], [-3.11, 3.34, 21.86], [-1.52, 5.12, 24.56], [3.18, 9.9, 24.17], [-0.67, 3.57, 26.58], [-3.28, 6.54, 7.07], [-1.64, 8.18, 7.89], [-3.27, 6.54, 8.58], [-1.65, 8.19, 10.43], [-3.28, 6.55, 11.19], [-1.64, 8.18, 11.93], [-3.27, 6.55, 13.74], [-1.64, 8.18, 14.49], [-3.27, 6.55, 15.25], [-1.64, 8.18, 17.06], [-3.27, 6.55, 17.81], [-1.64, 8.18, 18.56], [-3.27, 6.55, 20.38], [-1.64, 8.17, 20.88], [-3.25, 6.63, 21.87], [-1.55, 8.14, 24.45], [-3.35, 6.44, 24.16], [-0.71, 7.9, 25.71], [-0.0, 13.08, 7.07], [-4.91, 8.18, 7.89], [-0.0, 13.09, 8.58], [1.62, 1.64, 10.43], [6.54, 6.55, 11.19], [1.64, 1.64, 11.93], [0.0, 0.0, 13.74], [-4.91, 8.18, 14.49], [0.0, 0.0, 15.25], [-4.91, 8.18, 17.06], [0.0, 0.0, 17.81], [-4.91, 8.18, 18.56], [0.0, 0.0, 20.38], [1.62, 1.63, 20.91], [-0.05, 0.06, 21.89], [-4.95, 8.06, 24.67], [6.46, 6.52, 24.38], [-3.41, 6.05, 26.46], [-0.0, 3.26, 7.07], [1.63, 4.9, 7.89], [-0.0, 3.27, 8.58], [1.62, 4.91, 10.43], [-0.01, 3.27, 11.19], [1.64, 4.91, 11.93], [0.0, 3.27, 13.74], [1.64, 4.91, 14.49], [0.0, 3.27, 15.25], [1.64, 4.91, 17.06], [0.0, 3.27, 17.81], [1.64, 4.91, 18.56], [0.0, 3.27, 20.38], [1.64, 4.85, 21.4], [-0.0, 3.18, 21.89], [1.66, 4.83, 23.85], [-0.07, 3.3, 24.37], [-3.36, 9.35, 26.58], [-0.0, 6.54, 7.07], [1.63, 8.18, 7.89], [-0.0, 6.54, 8.58], [1.62, 8.19, 10.43], [-0.01, 6.55, 11.19], [1.64, 8.18, 11.93], [0.0, 6.55, 13.74], [1.64, 8.18, 14.49], [0.0, 6.55, 15.25], [1.64, 8.18, 17.06], [0.0, 6.55, 17.81], [1.64, 8.18, 18.56], [0.0, 6.55, 20.38], [1.65, 8.19, 21.22], [-0.15, 6.48, 21.84], [1.66, 8.22, 23.59], [0.18, 6.56, 23.99], [3.03, 6.6, 26.41], [-0.0, 9.81, 7.07], [1.63, 11.45, 7.89], [-0.0, 9.81, 8.58], [1.62, 11.46, 10.43], [-0.01, 9.82, 11.19], [-4.91, 4.91, 11.93], [0.0, 9.82, 13.74], [-4.91, 4.91, 14.49], [0.0, 9.82, 15.25], [-4.91, 4.91, 17.06], [0.0, 9.82, 17.81], [-4.91, 4.91, 18.56], [0.0, 9.82, 20.38], [1.6, 11.48, 21.38], [-0.24, 9.84, 21.85], [1.55, 11.49, 23.73], [0.09, 9.79, 24.05], [2.46, 9.69, 26.39], [-3.28, 9.81, 7.07], [-1.64, 11.45, 7.89], [-3.27, 9.81, 8.58], [4.9, 4.91, 10.43], [3.26, 3.27, 11.19], [4.91, 4.91, 11.93], [3.27, 3.27, 13.74], [4.91, 4.91, 14.49], [3.27, 3.27, 15.25], [4.91, 4.91, 17.06], [3.27, 3.27, 17.81], [4.91, 4.91, 18.56], [3.27, 3.27, 20.38], [4.9, 4.92, 20.86], [-3.27, 9.7, 21.88], [-1.68, 11.32, 24.42], [3.15, 3.17, 24.29], [-1.1, 11.01, 25.84], [3.27, 6.54, 7.07], [4.91, 8.18, 7.89], [3.27, 6.54, 8.58], [4.9, 8.19, 10.43], [3.26, 6.55, 11.19], [-1.64, 1.64, 11.93], [3.27, 6.55, 13.74], [4.91, 8.18, 14.49], [3.27, 6.55, 15.25], [4.91, 8.18, 17.06], [3.27, 6.55, 17.81], [4.91, 8.18, 18.56], [3.27, 6.55, 20.38], [-1.64, 1.64, 20.95], [3.41, 6.46, 21.86], [4.74, 8.27, 24.59], [3.18, 6.6, 24.15], [-0.3, 0.58, 26.6], [-2.69, 6.51, 37.73], [1.24, 11.75, 37.73], [-4.65, 7.17, 35.81], [-3.34, 4.55, 35.79], [-2.69, 6.51, 33.79], [1.24, 11.75, 33.78], [-4.64, 7.21, 31.77], [-3.38, 4.54, 31.8], [-2.76, 6.42, 29.69], [1.25, 11.71, 29.91], [-4.76, 7.7, 26.93], [-3.65, 4.54, 27.93], [1.24, 5.2, 37.73], [-1.38, 3.9, 37.73], [-0.72, 5.86, 35.81], [0.58, 3.24, 35.79], [1.24, 5.2, 33.79], [-1.38, 3.89, 33.78], [-0.79, 5.85, 31.76], [0.59, 3.28, 31.78], [1.28, 5.29, 29.89], [-1.56, 3.88, 29.76], [-1.27, 5.7, 26.73], [0.56, 3.53, 28.16], [2.55, 9.13, 37.73], [-0.07, 7.82, 37.73], [0.59, 9.78, 35.81], [1.89, 7.17, 35.79], [2.55, 9.13, 33.79], [-0.07, 7.82, 33.78], [0.58, 9.71, 31.77], [1.89, 7.17, 31.81], [2.49, 9.09, 29.65], [-0.17, 7.74, 29.66], [0.46, 9.58, 27.32], [1.64, 7.01, 27.92], [-0.07, 1.27, 37.73], [3.86, 6.51, 37.73], [4.51, 8.47, 35.81], [5.82, 5.86, 35.79], [-0.07, 1.27, 33.79], [3.86, 6.51, 33.78], [4.5, 8.49, 31.77], [5.85, 5.87, 31.8], [-0.08, 1.39, 29.79], [3.88, 6.6, 29.76], [4.4, 8.38, 26.86], [-0.51, 12.39, 28.12], [-1.38, 10.44, 37.73], [2.55, 2.59, 37.73], [3.2, 4.55, 35.81], [-2.03, 8.47, 35.79], [-1.38, 10.44, 33.79], [2.55, 2.58, 33.78], [3.25, 4.57, 31.79], [-2.04, 8.47, 31.77], [-1.32, 10.47, 29.78], [2.51, 2.67, 29.79], [3.51, 4.74, 27.44], [-2.11, 8.49, 28.07]], "relaxed_positions_A": [[3.27, 9.81, 7.07], [-1.64, 4.9, 7.89], [3.27, 9.81, 8.58], [-1.65, 4.91, 10.43], [3.26, 9.82, 11.19], [-1.64, 4.91, 11.93], [-3.27, 3.27, 13.74], [-1.64, 4.91, 14.49], [-3.27, 3.27, 15.25], [-1.64, 4.91, 17.06], [-3.27, 3.27, 17.81], [-1.64, 4.91, 18.56], [-3.27, 3.27, 20.38], [-1.65, 4.9, 20.9], [-3.15, 3.36, 21.86], [-1.47, 5.11, 24.57], [3.15, 9.87, 24.2], [-0.54, 3.5, 26.59], [-3.28, 6.54, 7.07], [-1.64, 8.18, 7.89], [-3.27, 6.54, 8.58], [-1.65, 8.19, 10.43], [-3.28, 6.55, 11.19], [-1.64, 8.18, 11.93], [-3.27, 6.55, 13.74], [-1.64, 8.18, 14.49], [-3.27, 6.55, 15.25], [-1.64, 8.18, 17.06], [-3.27, 6.55, 17.81], [-1.64, 8.18, 18.56], [-3.27, 6.55, 20.38], [-1.64, 8.2, 20.86], [-3.24, 6.61, 21.86], [-1.52, 8.15, 24.53], [-3.31, 6.43, 24.16], [-0.72, 7.86, 25.79], [-0.0, 13.08, 7.07], [-4.91, 8.18, 7.89], [-0.0, 13.09, 8.58], [1.62, 1.64, 10.43], [6.54, 6.55, 11.19], [1.64, 1.64, 11.93], [0.0, 0.0, 13.74], [-4.91, 8.18, 14.49], [0.0, 0.0, 15.25], [-4.91, 8.18, 17.06], [0.0, 0.0, 17.81], [-4.91, 8.18, 18.56], [0.0, 0.0, 20.38], [1.61, 1.63, 20.93], [-0.03, 0.17, 21.87], [-4.91, 8.07, 24.6], [6.41, 6.47, 24.32], [-3.36, 6.0, 26.46], [-0.0, 3.26, 7.07], [1.63, 4.9, 7.89], [-0.0, 3.27, 8.58], [1.62, 4.91, 10.43], [-0.01, 3.27, 11.19], [1.64, 4.91, 11.93], [0.0, 3.27, 13.74], [1.64, 4.91, 14.49], [0.0, 3.27, 15.25], [1.64, 4.91, 17.06], [0.0, 3.27, 17.81], [1.64, 4.91, 18.56], [0.0, 3.27, 20.38], [1.63, 4.89, 21.41], [-0.07, 3.24, 21.87], [1.63, 4.86, 23.79], [-0.03, 3.28, 24.33], [-3.25, 9.31, 26.51], [-0.0, 6.54, 7.07], [1.63, 8.18, 7.89], [-0.0, 6.54, 8.58], [1.62, 8.19, 10.43], [-0.01, 6.55, 11.19], [1.64, 8.18, 11.93], [0.0, 6.55, 13.74], [1.64, 8.18, 14.49], [0.0, 6.55, 15.25], [1.64, 8.18, 17.06], [0.0, 6.55, 17.81], [1.64, 8.18, 18.56], [0.0, 6.55, 20.38], [1.62, 8.24, 21.34], [-0.18, 6.51, 21.83], [1.63, 8.26, 23.67], [0.18, 6.61, 24.0], [3.22, 6.44, 26.41], [-0.0, 9.81, 7.07], [1.63, 11.45, 7.89], [-0.0, 9.81, 8.58], [1.62, 11.46, 10.43], [-0.01, 9.82, 11.19], [-4.91, 4.91, 11.93], [0.0, 9.82, 13.74], [-4.91, 4.91, 14.49], [0.0, 9.82, 15.25], [-4.91, 4.91, 17.06], [0.0, 9.82, 17.81], [-4.91, 4.91, 18.56], [0.0, 9.82, 20.38], [1.58, 11.48, 21.41], [-0.16, 9.73, 21.85], [1.57, 11.5, 23.71], [-0.02, 9.94, 24.21], [2.62, 9.62, 26.42], [-3.28, 9.81, 7.07], [-1.64, 11.45, 7.89], [-3.27, 9.81, 8.58], [4.9, 4.91, 10.43], [3.26, 3.27, 11.19], [4.91, 4.91, 11.93], [3.27, 3.27, 13.74], [4.91, 4.91, 14.49], [3.27, 3.27, 15.25], [4.91, 4.91, 17.06], [3.27, 3.27, 17.81], [4.91, 4.91, 18.56], [3.27, 3.27, 20.38], [4.87, 4.93, 21.4], [-3.34, 9.64, 21.86], [-1.72, 11.44, 23.71], [3.24, 3.27, 24.23], [-0.66, 10.87, 26.48], [3.27, 6.54, 7.07], [4.91, 8.18, 7.89], [3.27, 6.54, 8.58], [4.9, 8.19, 10.43], [3.26, 6.55, 11.19], [-1.64, 1.64, 11.93], [3.27, 6.55, 13.74], [4.91, 8.18, 14.49], [3.27, 6.55, 15.25], [4.91, 8.18, 17.06], [3.27, 6.55, 17.81], [4.91, 8.18, 18.56], [3.27, 6.55, 20.38], [-1.67, 1.63, 20.93], [3.27, 6.64, 21.85], [4.77, 8.27, 24.58], [3.23, 6.55, 24.14], [-0.23, 0.49, 26.52], [-2.52, 6.39, 37.71], [1.4, 11.63, 37.71], [-4.49, 7.05, 35.79], [-3.18, 4.43, 35.77], [-2.52, 6.39, 33.76], [1.4, 11.63, 33.76], [-4.49, 7.08, 31.77], [-3.2, 4.41, 31.79], [-2.61, 6.33, 29.71], [1.41, 11.61, 29.91], [-4.7, 7.67, 26.81], [-3.43, 4.44, 27.97], [1.4, 5.08, 37.71], [-1.22, 3.78, 37.71], [-0.56, 5.74, 35.79], [0.75, 3.12, 35.77], [1.4, 5.08, 33.76], [-1.21, 3.77, 33.76], [-0.61, 5.74, 31.74], [0.76, 3.16, 31.75], [1.43, 5.16, 29.88], [-1.37, 3.75, 29.79], [-1.2, 5.62, 26.71], [0.69, 3.38, 28.16], [2.71, 9.01, 37.71], [0.09, 7.71, 37.71], [0.75, 9.67, 35.79], [2.06, 7.05, 35.77], [2.71, 9.01, 33.76], [0.09, 7.7, 33.76], [0.75, 9.59, 31.74], [2.06, 7.05, 31.77], [2.68, 8.95, 29.7], [-0.05, 7.6, 29.63], [0.66, 9.44, 27.43], [1.79, 6.82, 27.89], [0.1, 1.16, 37.71], [4.02, 6.4, 37.71], [4.68, 8.36, 35.79], [5.99, 5.74, 35.77], [0.1, 1.15, 33.76], [4.02, 6.39, 33.76], [4.69, 8.36, 31.76], [6.02, 5.73, 31.78], [0.11, 1.17, 29.74], [4.07, 6.49, 29.78], [4.5, 8.3, 26.83], [-0.34, 12.28, 28.06], [-1.21, 10.32, 37.71], [2.71, 2.47, 37.71], [3.37, 4.43, 35.79], [-1.87, 8.36, 35.77], [-1.21, 10.32, 33.76], [2.71, 2.46, 33.76], [3.4, 4.44, 31.75], [-1.89, 8.35, 31.75], [-1.14, 10.32, 29.8], [2.68, 2.5, 29.76], [3.74, 4.61, 27.47], [-2.02, 8.36, 27.95]], "largest_force_eV_per_A": 0.062}, "notes_on_the_results": {"warnings": ["The joined cell has rearranged, moving an atom of O in CaO₂ by 3.0 Å and an atom of Y in YPt₃ by 1.2 Å, and another search could end elsewhere.", "The crystals have begun to react or mix, and the values include that. These atoms have lost at least half of their shortest bonds to their own crystal, and are bonded to the other: 3 O of CaO₂ (from O to Y) and 7 O of CaO₂ (from O to Pt)."]}, "run_times": ["structure search with the learned potential PET-MAD and D3 (204 atoms): 758 s on 16 vCPUs (AMD EPYC).", "r²SCAN+rVV10 potentials and edges of a bulk crystal in our DFT code (3 atoms): 4 s on 16 vCPUs (AMD EPYC).", "HSE06 band edges of a bulk crystal in our DFT code (3 atoms): 6 s on 16 vCPUs (AMD EPYC).", "r²SCAN+rVV10 relaxation of a slab in our DFT code, 3 runs (60 to 204 atoms): 49 to 1,522 s each on 16 vCPUs (Intel Xeon).", "r²SCAN+rVV10 single point of a slab in our DFT code (204 atoms): 298 s on 60 vCPUs (Intel Xeon).", "r²SCAN+rVV10 single point of a slab in our DFT code, 2 runs (60 to 144 atoms): 53 to 279 s each on 16 vCPUs (Intel Xeon)."]}